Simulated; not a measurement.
{"title": "Ta dissolved in NiSi₂", "series": ["Guests in NiSi₂, between the sites", "Guests in NiSi₂, on the Ni site", "Guests in NiSi₂, on the Si site", "Ta in silicides, between the sites", "Ta in silicides, on a metal's site", "Ta in silicides, on a non-metal's site"], "method": "Plane-wave PAW DFT in our DFT code, in a neutral periodic cell of the ideal crystal, of fixed size, at 0 K, with no zero-point energy or spin–orbit coupling. The learned potentials PET-MAD-S 1.6 and PET-OMat-S 1.0 proposed starting structures, and give none of the values. r²SCAN relaxed them with quicker settings: a 2×2×2 k-mesh, a smearing of 0.2 eV, coarser grids, larger cores for a host's late metals, and plane waves that fade out around 390 eV. r²SCAN's energies are single points at those structures, on a 5×5×5 mesh (interpolated from a coarser one) with that cutoff at 510 eV and a search for lower electronic and magnetic states, and are extrapolated from a smearing of 0.1 eV to none. PBEsol, RPBE and optB86b-vdW gave single points on the coarse mesh, with spin only where r²SCAN has moments and with those structures stretched to each one's own lattice, and take r²SCAN's correction for the mesh. Tantalum has 13 valence electrons.", "definitions": "A solution energy is that of putting one guest atom in the crystal, and is positive where that costs energy. The guest comes from body-centred cubic Ta. A removed host atom goes to a reservoir at either of two limits. Each is where the host meets that pure element (face-centred cubic Ni; diamond-cubic Si) or, if that comes first, where the other element's vacancies cost nothing. Each method has its own limits, which are named as in r²SCAN. These are outer bounds, which ignore antisites, the host's other compounds and any that the guest would form. A relaxation volume is by how much the defect would swell a free crystal, from the cell's pressure. The strain energy is roughly what that swelling would take off the solution energy, and hasn't been taken off. A route's highest saddle includes the making of any vacancy, and so is its activation energy in equilibrium, along its easiest direction. Routes and sites that aren't listed aren't compared, and may be lower.", "known_errors": "These solution energies haven't been checked against measurements. Interstitials' barriers in compounds haven't been checked against measurements. In tests, a final mesh 1.6 times as dense moved 9 solution energies by 0.03 eV on average (0.9% of their size, and 0.06 eV at most). Cells of twice the size moved 15 solution energies by 0.05 eV on average (1.4% of their size, and 0.19 eV at most). VASP in our DFT code's place moved 9 solution energies by 0.01 eV on average (0.3% of their size, and 0.03 eV at most).", "doubts": ["Some of these results are doubtful; see the notes after them."], "host": {"name": "NiSi₂", "structure": "fluorite", "space_group": "Fm-3m (225)", "r²SCAN lattice constants, Å": [5.386, 5.386, 5.386], "r²SCAN bulk modulus, GPa": 161, "supercell": "192 sites, at least 15.23 Å from their images", "formation energy, eV per atom": {"r²SCAN": -0.35, "PBEsol": -0.45, "RPBE": -0.31, "optB86b-vdW": -0.33}, "r²SCAN mean Bader charges, e": {"Ni": -0.97, "Si": 0.49}, "r²SCAN chemical potentials, in eV from the pure elements'": {"Ni-rich (where Si vacancies cost nothing)": {"Ni": -0.71, "Si": -0.17}, "Si-rich": {"Ni": -1.05, "Si": 0.0}}}, "sites": {"on the Ni site": {"solution energy, eV": {"against pure Ni": {"r²SCAN": 3.01, "PBEsol": 2.97, "RPBE": 2.67, "optB86b-vdW": 2.73}, "Ni-rich (where Si vacancies cost nothing)": {"r²SCAN": 2.3, "PBEsol": 2.97, "RPBE": 2.67, "optB86b-vdW": 2.73}, "Si-rich": {"r²SCAN": 1.96, "PBEsol": 1.62, "RPBE": 1.73, "optB86b-vdW": 1.75}}, "agreement": "r²SCAN, PBEsol, RPBE and optB86b-vdW put its value against pure Ni from 2.67 to 3.01 eV, a spread of 11% of r²SCAN's value.", "in r²SCAN": {"guest's nearest atoms' distances, Å": {"Si": [2.49, 2.49, 2.49, 2.49, 2.49, 2.49, 2.49, 2.49]}, "guest's Bader charge, e": 0.6, "guest's Bader volume, Å³": 14.8, "guest's moment, μB": 0.44, "relaxation volume, Å³": 15.8, "those distances in the perfect crystal, Å": {"Si": [2.33, 2.33, 2.33, 2.33, 2.33, 2.33, 2.33, 2.33]}, "guest's distance from the site, Å": 0.0, "largest move of a host atom, Å": 0.16, "strain energy of the fixed cell, eV": 0.05, "atoms around the guest (x y z from it, Å)": "Si 1.44 1.44 1.44; Si -1.44 -1.44 -1.44; Si 1.43 -1.44 -1.45; Si 1.44 -1.43 1.44; Si 1.44 1.44 -1.44; Si -1.44 -1.44 1.43; Si -1.45 1.43 -1.44; Si -1.44 1.44 1.44"}}, "on the Si site": {"solution energy, eV": {"against pure Si": {"r²SCAN": 0.81, "PBEsol": 0.98, "RPBE": 0.72, "optB86b-vdW": 0.75}, "Ni-rich (where Si vacancies cost nothing)": {"r²SCAN": 0.64, "PBEsol": 0.3, "RPBE": 0.25, "optB86b-vdW": 0.26}, "Si-rich": {"r²SCAN": 0.81, "PBEsol": 0.98, "RPBE": 0.72, "optB86b-vdW": 0.75}}, "agreement": "r²SCAN, PBEsol, RPBE and optB86b-vdW put its value against pure Si from 0.72 to 0.98 eV, a spread of 32% of r²SCAN's value.", "in r²SCAN": {"guest's nearest atoms' distances, Å": {"Ni": [2.45, 2.45, 2.45, 2.45], "Si": [2.7, 2.7, 2.7, 2.7, 2.7, 2.7]}, "guest's Bader charge, e": 1.27, "guest's Bader volume, Å³": 13.8, "guest's moment, μB": 0.0, "relaxation volume, Å³": 7.8, "those distances in the perfect crystal, Å": {"Ni": [2.33, 2.33, 2.33, 2.33], "Si": [2.69, 2.69, 2.69, 2.69, 2.69, 2.69]}, "guest's distance from the site, Å": 0.0, "largest move of a host atom, Å": 0.12, "strain energy of the fixed cell, eV": 0.01, "atoms around the guest (x y z from it, Å)": "Ni 1.42 1.42 -1.41; Ni -1.41 1.42 1.42; Ni 1.42 -1.41 1.42; Ni -1.42 -1.42 -1.41; Si 0.00 0.00 -2.70; Si 0.00 -2.70 0.00; Si -2.70 0.00 0.00; Si 2.70 0.00 0.00; Si 0.00 2.70 0.00; Si 0.00 0.00 2.70"}}, "added, as an interstitial": {"solution energy, eV": {"r²SCAN": 0.69, "PBEsol": 0.37, "RPBE": 0.38, "optB86b-vdW": 0.42}, "agreement": "r²SCAN, PBEsol, RPBE and optB86b-vdW put it from 0.37 to 0.69 eV, a spread of 46% of r²SCAN's value.", "in r²SCAN": {"form": "The guest lies off the sites, 2.33 Å from the nearest.", "guest's nearest atoms' distances, Å": {"Si": [2.5, 2.5, 2.5, 2.5, 2.5, 2.5, 2.5, 2.5], "Ni": [2.8, 2.8, 2.8, 2.8, 2.8, 2.8]}, "guest's Bader charge, e": 0.81, "guest's Bader volume, Å³": 12.3, "guest's moment, μB": 0.0, "relaxation volume, Å³": 18.1, "atoms around the guest (x y z from it, Å)": "Si -1.45 -1.45 -1.45; Si -1.44 -1.44 1.45; Si -1.45 1.45 -1.44; Si 1.45 -1.44 -1.45; Si 1.45 -1.45 1.44; Si -1.45 1.45 1.44; Si 1.45 1.45 -1.45; Si 1.45 1.45 1.45; Ni 0.00 0.00 2.80; Ni 2.80 0.00 0.00; Ni 0.00 2.80 0.00; Ni 0.00 0.00 -2.80; Ni 0.00 -2.80 0.00; Ni -2.80 0.00 0.00", "strain energy of the fixed cell, eV": 0.07}}}, "compared": {"Ni-rich (where Si vacancies cost nothing)": {"lowest of these sites": {"r²SCAN": "Si site", "PBEsol": "Si site", "RPBE": "Si site", "optB86b-vdW": "Si site"}, "each route's highest saddle over the guest on its lowest site, eV": {"as an interstitial": {"r²SCAN": 5.42, "PBEsol": 5.19, "RPBE": 4.81, "optB86b-vdW": 4.99}}}, "Si-rich": {"lowest of these sites": {"r²SCAN": "interstitial", "PBEsol": "interstitial", "RPBE": "interstitial", "optB86b-vdW": "interstitial"}, "each route's highest saddle over the guest on its lowest site, eV": {"as an interstitial": {"r²SCAN": 5.37, "PBEsol": 5.12, "RPBE": 4.68, "optB86b-vdW": 4.83}}}}, "notes_on_the_results": {"doubts": ["The route as an interstitial has doubts, which its own record lists."]}, "run_times": ["r²SCAN relaxation of the perfect supercell, in our DFT code (192 atoms): 103 s on 16 vCPUs (AMD EPYC).", "r²SCAN single points at the full cutoff, on the fine mesh with a search for lower electronic states, and on the coarse mesh, in our DFT code, 6 runs (192 to 193 atoms): 66 to 142 s each on one H100.", "single points in PBEsol, RPBE, optB86b-vdW, in our DFT code, 4 runs (192 to 193 atoms): 13 to 49 s each on one H100.", "relaxations of a reference crystal or molecule in each functional, in our DFT code, 8 runs (1 to 8 atoms): 5 to 19 s each on 8 vCPUs (AMD EPYC).", "a search for single sites' forms with the learned potential PET-MAD-S 1.6, which only proposes structures, 2 runs (192 atoms): 211 to 311 s each on 8 vCPUs (AMD EPYC).", "r²SCAN relaxations of one site, in our DFT code, 2 runs (192 atoms): 494 to 589 s each on 8 vCPUs (AMD EPYC 9755, Intel Xeon Platinum 8488C).", "a search for forms and paths with the learned potential PET-MAD-S 1.6, which only proposes structures, 2 runs (193 atoms): 2,552 to 5,355 s each on 16 vCPUs (Intel Xeon).", "a stretch of the search for the lowest path, which is many r²SCAN relaxations and elastic bands, in our DFT code, 2 runs (193 atoms): 379 to 1,287 s each on one H100.", "a search for forms and paths with the learned potential PET-OMat-S 1.0, which only proposes structures (193 atoms): 4,495 s on 8 vCPUs (Intel Xeon)."]}